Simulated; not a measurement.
{"property": "wetting of a surface by a metal: the energies of its first pseudomorphic layers", "metal": "Re", "substrate": "Nb(100)", "series": ["Whole layers on Nb(100), by the metal", "Whole layers of Re, by the substrate"], "slab": "The slab was cut from the bulk crystal, and its lowest 2 atoms are held. Its cell has 10 atoms.", "method": "Plane-wave PAW DFT, with a dipole correction, a 15×15 k-mesh and 0.15 eV of Gaussian smearing, from which the energies are extrapolated to none. r²SCAN+rVV10 (cutoff 450 eV) chose the structures. PBEsol (420 eV), rev-vdW-DF2 (420 eV) and RPBE (420 eV) relaxed those again wherever they give a value, with no wider search. Each of these has its own lattice constant. In the DFT code each final energy had a search for lower electronic states with collinear spins, which doesn't try every magnetic order. There is no spin–orbit, zero-point or thermal term, and no vibrations were calculated. The free atom is in each method's lowest state, which needn't be the real atom's.", "search": "Each layer has one atom in the face's smallest cell. It was relaxed from each deep hollow of the best stack so far. Each method then relaxed the best again from a shifted start with no symmetry, while the other places may be saddles. The buried layer began as the first, with its atom and the substrate's top one swapped. The face's smallest cell allows nothing with a longer period, such as a slightly denser or looser layer, a dislocation, a ripple, or an alloy or antiferromagnetic order within a layer, any of which could lie lower. The clean face is unreconstructed too, which favours wetting where the real one reconstructs.", "definitions": "A layer's energy is the best stack's with it less the best without it, for each atom, over the unstrained bulk metal. If the first is negative, a whole layer is lower than large islands on this bare surface, so the metal wets it in equilibrium. If it's positive, this pseudomorphic layer alone doesn't wet.", "known_errors": "This method missed our own mark against measurements. In r²SCAN+rVV10 the first layer's sign gave the observed growth in 29 of 35 pairs, and wrongly said 'wets' in 1 and 'does not wet' in 5, while guessing that metals alone are wetted gets 29. Most of the latter misses are cobalt's. Real growth needn't be in equilibrium, and no nitride or carbide was among those pairs. On twelve of their own faces, metals' layers, which should be zero, were within 0.04 eV of it (about 1% of their cohesive energies). The smallest cell can hold a layer that isn't stable. Growing a stack layer by layer can miss a lower one. ", "layers'_energies_over_the_bulk_metal_eV": {"layer 1": {"r²SCAN+rVV10": 0.5, "PBEsol": 0.49, "rev-vdW-DF2": 0.41, "RPBE": 0.4}, "layer 2": {"r²SCAN+rVV10": 0.33, "PBEsol": 0.33, "rev-vdW-DF2": 0.33, "RPBE": 0.32}, "layer 3": {"r²SCAN+rVV10": 0.15, "PBEsol": 0.19, "rev-vdW-DF2": 0.18, "RPBE": 0.17}}, "agreement_on_the_sign": {"layer 1": "all 4 methods agree", "layer 2": "all 4 methods agree", "layer 3": "all 4 methods agree"}, "first_layer's_change_of_the_surface_energy_J_per_m2": {"r²SCAN+rVV10": 0.73, "PBEsol": 0.73, "rev-vdW-DF2": 0.6, "RPBE": 0.58}, "first_layer's_binding_against_free_atoms_eV": {"r²SCAN+rVV10": 7.46, "PBEsol": 8.3, "rev-vdW-DF2": 7.68, "RPBE": 6.64}, "first_layer_buried_under_the_substrate's_top_layer_over_lying_on_it_eV": {"r²SCAN+rVV10": -0.9, "PBEsol": -0.8, "rev-vdW-DF2": -0.74, "RPBE": -0.72}, "free_atom's_unpaired_electrons": {"r²SCAN+rVV10": 5.0, "PBEsol": 5.0, "rev-vdW-DF2": 5.0, "RPBE": 5.0}, "bulk_metal_cohesive_energy_eV": {"r²SCAN+rVV10": 7.96, "PBEsol": 8.79, "rev-vdW-DF2": 8.08, "RPBE": 7.04}, "in_r²SCAN+rVV10": {"surface_cell_ang": [[3.294, 0.0], [0.0, 3.294]], "bulk_metal": "hcp, with a = 2.752 Å and c = 4.453 Å", "principal_strains_of_the_layers_percent": {"against bcc (100) at the same volume per atom": [7.0, 7.0]}, "clean_slab": {"work_function_eV": 3.65}, "with 1 layer": {"neighbours_beneath_from_the_first_layer_up": ["4 Nb at 2.63 Å and 1 Nb at 2.99 Å, and straight above Nb at a depth of 2.99 Å"], "bader_charges_from_the_first_layer_up_e": [-0.88], "Hirshfeld_moments_from_the_first_layer_up_muB": [0.0], "top_layer's_d_band_centre_within_-10_to_8_eV_of_the_Fermi_level_eV": -0.21, "work_function_eV": 4.22, "atoms_ang": ["Nb 0.000 0.000 2.000", "Nb 1.647 1.647 3.647", "Nb -0.001 -0.001 5.244", "Nb 1.644 1.644 6.952", "Nb -0.004 -0.004 8.577", "Nb 1.642 1.642 10.213", "Nb -0.003 -0.003 11.901", "Nb 1.646 1.646 13.502", "Nb 0.002 0.002 15.110", "Nb 1.649 1.649 16.875", "Re 3.296 3.296 18.098"]}, "with 2 layers": {"neighbours_beneath_from_the_first_layer_up": ["4 Nb at 2.86 Å and 1 Nb at 3.26 Å, and straight above Nb at a depth of 3.26 Å", "4 Re at 2.59 Å and 1 Nb at 2.78 Å, and straight above Nb at a depth of 2.78 Å"], "bader_charges_from_the_first_layer_up_e": [-0.39, -0.26], "Hirshfeld_moments_from_the_first_layer_up_muB": [0.0, 0.0], "top_layer's_d_band_centre_within_-10_to_8_eV_of_the_Fermi_level_eV": -0.75, "work_function_eV": 4.53, "atoms_ang": ["Nb 0.000 0.000 2.000", "Nb 1.647 1.647 3.647", "Nb -0.001 -0.001 5.247", "Nb 1.642 1.642 6.948", "Nb -0.012 -0.012 8.577", "Nb 1.629 1.629 10.222", "Nb -0.022 -0.022 11.873", "Nb 1.623 1.623 13.516", "Nb -0.024 -0.024 15.146", "Nb 1.623 1.623 16.749", "Re 3.270 3.270 18.406", "Re 4.916 4.916 19.528"]}, "with 3 layers": {"neighbours_beneath_from_the_first_layer_up": ["4 Nb at 2.76 Å and 1 Nb at 3.20 Å, and straight above Nb at a depth of 3.20 Å", "3 Re at 2.82 Å, 1 Re at 2.83 Å and 1 Nb at 3.08 Å, and straight above Nb at a depth of 3.08 Å", "4 Re at 2.56 Å and 1 Re at 2.66 Å, and straight above Re at a depth of 2.66 Å"], "bader_charges_from_the_first_layer_up_e": [-0.61, 0.03, -0.15], "Hirshfeld_moments_from_the_first_layer_up_muB": [0.0, 0.0, 0.0], "top_layer's_d_band_centre_within_-10_to_8_eV_of_the_Fermi_level_eV": -0.95, "work_function_eV": 4.42, "atoms_ang": ["Nb 0.000 0.000 2.000", "Nb 1.647 1.647 3.647", "Nb -0.001 -0.001 5.242", "Nb 1.642 1.642 6.950", "Nb -0.009 -0.009 8.574", "Nb 1.633 1.633 10.213", "Nb -0.017 -0.017 11.880", "Nb 1.628 1.628 13.513", "Nb -0.020 -0.020 15.136", "Nb 1.626 1.626 16.853", "Re 3.273 3.273 18.332", "Re 4.920 4.920 19.931", "Re 6.566 6.566 20.995"]}, "with the buried layer": {"top_atoms_ang": ["Nb 1.642 1.642 13.476", "Nb -0.005 -0.005 15.136", "Re 1.642 1.642 16.761", "Nb 3.289 3.289 18.128"]}}, "run_times": ["r²SCAN+rVV10 relaxation of a bulk metal in the DFT code, 2 runs (1 to 2 atoms): 10 to 15 s each on 8 vCPUs (AMD EPYC).", "r²SCAN+rVV10 relaxation of a clean slab (10 atoms): 132 s on 16 vCPUs (AMD EPYC).", "r²SCAN+rVV10 relaxation of whole layers, with the search for lower states, in the DFT code, 4 runs (11 to 13 atoms): 290 to 379 s each on 8 vCPUs (AMD EPYC).", "r²SCAN+rVV10 relaxation of whole layers from a shifted start, with no symmetry, in the DFT code, 8 runs (11 to 13 atoms): 117 to 552 s each on 8 vCPUs (AMD EPYC).", "PBEsol relaxation of a bulk metal in the DFT code, 2 runs (1 to 2 atoms): 8 to 9 s each on 8 vCPUs (AMD EPYC).", "PBEsol relaxation of a clean slab (10 atoms): 10 s on 16 vCPUs (AMD EPYC).", "PBEsol relaxation of whole layers, with the search for lower states, in the DFT code, 4 runs (11 to 13 atoms): 89 to 162 s each on 8 vCPUs (AMD EPYC).", "PBEsol relaxation of whole layers from a shifted start, with no symmetry, in the DFT code, 4 runs (11 to 13 atoms): 143 to 230 s each on 8 vCPUs (AMD EPYC).", "rev-vdW-DF2 relaxation of a bulk metal in the DFT code, 2 runs (1 to 2 atoms): 9 to 11 s each on 8 vCPUs (AMD EPYC).", "rev-vdW-DF2 relaxation of a clean slab (10 atoms): 12 s on 16 vCPUs (AMD EPYC).", "rev-vdW-DF2 relaxation of whole layers, with the search for lower states, in the DFT code, 4 runs (11 to 13 atoms): 128 to 219 s each on 8 vCPUs (AMD EPYC).", "rev-vdW-DF2 relaxation of whole layers from a shifted start, with no symmetry, in the DFT code, 4 runs (11 to 13 atoms): 85 to 126 s each on 8 vCPUs (AMD EPYC).", "RPBE relaxation of a bulk metal in the DFT code, 2 runs (1 to 2 atoms): 8 s each on 8 vCPUs (AMD EPYC).", "RPBE relaxation of a clean slab (10 atoms): 11 s on 16 vCPUs (AMD EPYC).", "RPBE relaxation of whole layers, with the search for lower states, in the DFT code, 4 runs (11 to 13 atoms): 136 to 222 s each on 8 vCPUs (AMD EPYC).", "RPBE relaxation of whole layers from a shifted start, with no symmetry, in the DFT code, 4 runs (11 to 13 atoms): 120 to 246 s each on 8 vCPUs (AMD EPYC).", "r²SCAN+rVV10 single point of a clean slab, with the search for lower states, in the DFT code (10 atoms): 108 s on 16 vCPUs (AMD EPYC).", "r²SCAN+rVV10 states of a free atom in the DFT code (1 atoms): 34 s on 8 vCPUs (AMD EPYC).", "PBEsol single point of a clean slab, with the search for lower states, in the DFT code (10 atoms): 41 s on 16 vCPUs (AMD EPYC).", "PBEsol states of a free atom in the DFT code (1 atoms): 11 s on 8 vCPUs (AMD EPYC).", "rev-vdW-DF2 single point of a clean slab, with the search for lower states, in the DFT code (10 atoms): 47 s on 16 vCPUs (AMD EPYC).", "rev-vdW-DF2 states of a free atom in the DFT code (1 atoms): 17 s on 8 vCPUs (AMD EPYC).", "RPBE single point of a clean slab, with the search for lower states, in the DFT code (10 atoms): 49 s on 16 vCPUs (AMD EPYC).", "RPBE states of a free atom in the DFT code (1 atoms): 10 s on 8 vCPUs (AMD EPYC)."]}